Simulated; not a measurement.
{"property": "segregation of a dopant, solute or vacancy to a planar fault", "host": "Al3Sc", "host_structure": "L1₂", "fault": "coherent twin boundary on (1 1 1)", "guest": "Nb on a site of Sc", "series": ["Guests on sites of Sc at the coherent twin boundary on (1 1 1) in L1₂ Al3Sc"], "definition": "A segregation energy is that of the cell with the guest at a site, less that with it at the reference, 7.1 Å from the fault's middle. A negative one means that the fault binds the guest. The crystal is mirrored across the boundary.", "method": "r²SCAN in VASP 6.6.1, with plane waves and PAW, in a fixed periodic cell of 168 sites, in which the faults lie 16 Å apart and the guest 10.0 Å from its images. The learned potential PET-MAD, which knows no charge, relaxed 12 starts, with the guest or its neighbours pushed off each site. r²SCAN relaxed every atom, from each ideal site, with no shake to break a start's symmetry. It took the PAW files Sc_sv, Al and Nb_sv, and our own optimiser moved the atoms. Any Bader charges are critic2's, on VASP's grid, and any moments are within the PAW spheres. The plane waves had a cutoff of 370 eV, with Gaussian smearing of 0.2 eV, and energies are taken to zero width. It was relaxed on 3×3×1 k-points, and its energy is on 7×7×2. Each final structure was run with and without spin, on the coarser mesh, and the lower state kept. PBEsol and RPBE repeated the main sites as single points on r²SCAN's structures, at 370 and 370 eV. The structures were scaled by 0.997 for PBEsol and 1.012 for RPBE, which brings the pure host to that functional's own volume. There is no spin–orbit coupling, and no vibration or temperature. Neighbours are listed out to 3.52 Å, or to 1.22 times the nearest one's distance if that is more. The clean fault's and the perfect crystal's values are from smaller cells, with their own meshes and cutoffs.", "known_errors": "These segregation energies haven't been checked against measurements. Wider or longer cells, or denser k-meshes, moved the energies of ten substitutional solutes in nonmagnetic elemental metals by 0.005 eV (5%) on average, and at most by 0.02. Larger cells weren't tried in compounds. A search with three times the starts and no symmetry changed one of 13 cases drawn at random, none of them an interstitial, by over 0.01 eV. That was Ni in TiN, by 0.06, which can leave its site in several directions. A metal's expansion is an estimate, corrected by the finer mesh's stress and a guessed stiffness, and can differ by 0.05 Å from its relaxed structure's. Any checks and tests that are quoted were made in another program, our DFT code, on like cells. On six nonmagnetic solutes in metals, the two programs' segregation energies differed on average by 0.005 eV (6%) in r²SCAN, and 0.006 (9%) in PBEsol and RPBE.", "doubts": ["Some of these results are doubtful; see the notes after them."], "segregation_energy_on_the_site_nearest_the_fault's_middle_eV": {"r2SCAN": 0.114, "PBEsol": 0.092, "RPBE": 0.084}, "agreement": "The methods agree on the sign. They span 0.03, or 31% of their mean size.", "lowest_site_near_the_fault": {"height_ang": -2.33, "segregation_energy_eV": {"r2SCAN": 0.007, "PBEsol": 0.0, "RPBE": 0.005}}, "sites": [{"height_ang": 0.0, "segregation_energy_eV": {"r2SCAN": 0.114, "PBEsol": 0.092, "RPBE": 0.084}, "r2SCAN": {"without_the_guest": {"neighbours_ang": "6 Al at 2.877, 6 Al at 2.891"}, "neighbours_ang": "6 Al at 2.850, 6 Al at 2.868", "move_off_the_site_ang": 0.0, "bader_charge_e": -0.2, "segregation_on_the_coarser_mesh_eV": 0.107}}, {"height_ang": -2.33, "segregation_energy_eV": {"r2SCAN": 0.007, "PBEsol": 0.0, "RPBE": 0.005}, "r2SCAN": {"without_the_guest": {"neighbours_ang": "6 Al at 2.889, 3 Al at 2.898, 3 Al at 2.913"}, "neighbours_ang": "3 Al at 2.828, 6 Al at 2.863, 3 Al at 2.904", "move_off_the_site_ang": 0.06, "bader_charge_e": -0.3, "segregation_on_the_coarser_mesh_eV": 0.041}}, {"height_ang": -4.69, "segregation_energy_eV": {"r2SCAN": 0.054}, "r2SCAN": {"without_the_guest": {"neighbours_ang": "3 Al at 2.878, 6 Al at 2.889, 3 Al at 2.896"}, "neighbours_ang": "3 Al at 2.844, 9 Al at 2.870", "move_off_the_site_ang": 0.01, "bader_charge_e": -0.3, "segregation_on_the_coarser_mesh_eV": 0.053}}, {"height_ang": -7.06, "role": "the reference", "stands_at_eV": 0.0, "r2SCAN": {"without_the_guest": {"neighbours_ang": "9 Al at 2.888, 3 Al at 2.892"}, "neighbours_ang": "6 Al at 2.860, 6 Al at 2.870", "move_off_the_site_ang": 0.0, "bader_charge_e": -0.3}}], "change_in_the_fault's_energy_for_each_percent_of_those_sites_mJ_per_m2": {"about": "It's an estimate for dilute guests spread at random, with no segregation. One part sums the energies on the 3 atomic planes of Sc nearest the fault, and is uncertain by about 0.9, from the reference alone. The other is from the fault's own stress, as each per cent changes the lattice by −0.035%, taken as alike along all axes.", "r2SCAN": 1.4, "its_parts": {"from_the_sites": 0.7, "from_the_lattice": 0.6}}, "relaxation_volume_at_the_reference_from_the_cell's_pressure_r2SCAN_ang3": -7.0, "clean_fault_r2SCAN": {"energy_mJ_per_m2": 70.6, "expansion_along_the_normal_ang": -0.05, "volume_for_each_site_ang3": 17.01}, "perfect_crystal_r2SCAN": {"space_group": "Pm-3m (221)", "unstrained_cell_to_which_the_indices_refer": {"a_ang": 4.086, "b_ang": 4.086, "c_ang": 4.086, "alpha": 90.0, "beta": 90.0, "gamma": 90.0}, "bulk_modulus_at_fixed_shape_and_sites_GPa": 94}, "structures_r2SCAN": {"about": "The atoms are those nearest the guest, in Å from it, with z along the fault's normal.", "cell_ang": [[8.668, -5.004, 0.0], [0.0, 10.009, 0.0], [0.0, 0.0, 32.944]], "at_a_height_of_0.0_ang": ["Nb 0.000 0.000 0.000", "Al -1.434 -0.828 -2.320", "Al 0.000 1.655 -2.320", "Al 1.434 -0.828 -2.320", "Al 1.434 -0.828 2.320", "Al 0.000 1.655 2.320", "Al -1.434 -0.828 2.320", "Al 1.367 2.522 0.000", "Al 2.867 -0.077 0.000", "Al -1.500 -2.445 0.000", "Al 1.500 -2.445 0.000", "Al -2.867 -0.077 0.000", "Al -1.367 2.522 0.000", "Sc 2.896 1.672 -2.320", "Sc 2.896 1.672 2.320", "Sc 0.000 -3.344 -2.320", "Sc 0.000 -3.344 2.320", "Sc -2.896 1.672 -2.320", "Sc -2.896 1.672 2.320", "Al -4.249 -2.453 0.000", "Al 0.000 4.907 0.000", "Al 4.249 -2.453 0.000", "Al 1.439 0.831 -4.680", "Al 0.000 -1.662 -4.680", "Al -1.439 0.831 -4.680", "Al -1.439 0.831 4.680", "Al 0.000 -1.662 4.680", "Al 1.439 0.831 4.680", "Al 4.327 -0.835 -2.333", "Al -2.887 -3.330 -2.333"], "at_the_reference": ["Nb 0.000 0.000 0.000", "Al 1.434 0.828 2.332", "Al 0.000 -1.656 2.332", "Al -1.434 0.828 2.332", "Al -1.436 -0.829 -2.330", "Al 0.000 1.659 -2.330", "Al 1.436 -0.829 -2.330", "Al 2.870 -0.001 0.001", "Al 1.434 2.486 0.001", "Al 1.436 -2.485 0.001", "Al -1.436 -2.485 0.001", "Al -1.434 2.486 0.001", "Al -2.870 -0.001 0.001", "Sc 2.892 1.670 -2.346", "Sc 0.000 -3.340 -2.346", "Sc -2.892 1.670 -2.346", "Sc -2.893 -1.670 2.360", "Sc 2.893 -1.670 2.360", "Sc 0.000 3.340 2.360", "Al -1.438 -0.830 4.696", "Al 0.000 1.661 4.696", "Al 1.438 -0.830 4.696", "Al 1.440 0.832 -4.701", "Al 0.000 -1.663 -4.701", "Al -1.440 0.832 -4.701", "Al 4.326 -0.840 -2.343", "Al -2.890 -3.326 -2.343", "Al -1.436 4.166 -2.343", "Al 1.436 4.166 -2.343", "Al 2.890 -3.326 -2.343"]}, "notes_on_the_results": {"doubts": ["The two farthest sites differ by 0.054 eV, or 47% of the largest energy near the fault, so the reference is that uncertain."]}, "run_times": ["r²SCAN relaxation of the perfect crystal, in VASP (4 atoms): 449 s on 16 vCPUs (AMD EPYC).", "a search of a boundary's structures on the learned potential PET-MAD (56 atoms): 53 s on 16 vCPUs (AMD EPYC).", "r²SCAN relaxation of a fault, with single points of it and of the perfect crystal, in VASP (56 atoms): 11,438 s on 32 vCPUs (AMD EPYC).", "a search of a guest's sites and forms on the learned potential PET-MAD (168 atoms): 39 s on 16 vCPUs (Intel Xeon).", "r²SCAN runs of the wide cell without a guest, in VASP, 2 runs (168 atoms): 2,791 to 6,261 s each on 32 vCPUs (AMD EPYC).", "r²SCAN relaxation and single point of a guest at one site, in VASP, 4 runs (168 atoms): 4,627 to 9,805 s each on 32 vCPUs (AMD EPYC, Intel Xeon).", "PBEsol search for the perfect crystal's volume, in VASP (4 atoms): 79 s on 16 vCPUs (AMD EPYC).", "PBEsol single points on r²SCAN's structures, in VASP, 3 runs (168 atoms): 2,784 to 4,330 s each on 32 vCPUs (AMD EPYC).", "RPBE search for the perfect crystal's volume, in VASP (4 atoms): 104 s on 16 vCPUs (AMD EPYC).", "RPBE single points on r²SCAN's structures, in VASP, 3 runs (168 atoms): 3,000 to 4,028 s each on 32 vCPUs (AMD EPYC)."]}